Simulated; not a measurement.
{"formula": "Cm(CN2)F", "space_group": "Cmcm", "property": "altermagnetism and spin splitting", "method": {"name": "r²SCAN", "program": "dft", "known_error": "Its classing of a given order agreed with a second analysis for all 137 antiferromagnets in our tests, so it is as sure as the calculated order and structure."}, "notes": ["These values belong to the calculated collinear order, which may well not be the real one, and another order would have others.", "The values leave out spin–orbit coupling.", "The remaining notes are on the crystal's structure and ground state.", "Nearly all the compounds of Cm from which the hull is built are copies of like elements' compounds, so a missing competing phase is likelier than usual.", "The gap in r²SCAN is typically 20 to 30% too narrow, by our tests.", "r²SCAN can choose the wrong magnetic order, or give one to a crystal that really has none."], "values": {"is_altermagnet": false, "largest_spin_moment_within_a_sphere_μB": 6.54}, "structure": {"cell": {"a": 3.696, "b": 8.777, "c": 7.62}, "sites": [["Cm", "4c", 0, 0.275, 0.25], ["C", "4a", 0, 0, 0], ["N", "8f", 0, 0.1314, 0.5525], ["F", "4c", 0, 0.5882, 0.25]], "relaxed_in": "r²SCAN", "starting_structure": "a guess, made by putting other elements into another crystal's structure, with its cell estimated from like compounds, by learned potentials and a fit to DFT's volumes"}, "ground_state": {"method": "r²SCAN", "program": "dft", "energy_above_hull_meV_per_atom": 0, "magnetic_order": "antiferromagnetic"}, "notes_on_the_results": {"notes": ["In the calculated order, spins are opposed in all of the Cm–Cm pairs at 3.70 Å and in half at 4.26 Å. The real crystal's pattern can be another.", "It isn't an altermagnet, since a translation takes one spin's atoms to the other's, which makes the two spins' bands the same at every k-point. None of the orders that were searched is one."]}}